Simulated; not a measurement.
{"formula": "SrY2PdO6", "space_group": "P2_1/c", "property": "elastic stiffness", "method": {"name": "r²SCAN, from the stresses under strains of about 1% with the atoms relaxed, at 0 K", "program": "dft", "known_error": "In our tests of r²SCAN on semiconductors and insulators without moments, the bulk modulus was typically 6% from the measured one (167 crystals), and the shear modulus 4%, mostly too high (57)."}, "notes": ["The constants are the independent ones, in Voigt's notation, with x along a and y in the plane of a and b.", "The first three moduli are a polycrystal's, as Hill's means of Reuss's and Voigt's bounds, and they give the sound speeds and the Debye temperature. The hydrostatic bulk modulus is a single crystal's, in the limit of zero pressure. The minimum conductivity is Cahill's estimate of what vibrations alone would carry in the same solid fully disordered, at high temperature, and isn't the crystal's.", "An elastically stable crystal can still have unstable vibrations.", "The remaining notes are on the crystal's structure and ground state.", "In our tests on compounds of Rh, Ir, Pd, Pt or Au with oxygen or a halogen, the gap in r²SCAN was typically 30 to 50% narrower than HSE06's, which may itself be too wide."], "caution": "The crystal's structure or ground state is in some doubt; see the notes after the results.", "values": {"bulk_modulus_GPa": 117, "shear_modulus_GPa": 58.3, "young_modulus_GPa": 150, "poisson_ratio": 0.29, "elastically_stable": true, "elastic_constants_GPa": {"C11": 229, "C12": 105, "C13": 68.3, "C22": 278, "C23": 64.5, "C33": 138, "C44": 54.2, "C55": 64.5, "C66": 46.7, "C15": 0.0, "C25": 1.0, "C35": -10.4, "C46": -6.4}, "density_g_per_cm3": 5.68, "hydrostatic_bulk_modulus_GPa": 109, "bulk_modulus_bounds_GPa": [109, 124], "shear_modulus_bounds_GPa": [56.3, 60.2], "universal_anisotropy_index": 0.48, "bulk_over_shear_modulus": 2.01, "young_moduli_along_x_y_z_GPa": [173, 220, 111], "linear_compressibilities_along_x_y_z_per_TPa": [1.99, 1.54, 5.6], "longitudinal_sound_speed_km_per_s": 5.85, "transverse_sound_speed_km_per_s": 3.2, "mean_sound_speed_km_per_s": 3.57, "debye_temperature_K": 445, "minimum_lattice_thermal_conductivity_W_per_m_K": 1.2}, "structure": {"cell": {"a": 5.519, "b": 6.004, "c": 9.983, "beta": 124.26}, "sites": [["Y", "4e", 0.2281, 0.0376, 0.7185], ["Sr", "2a", 0, 0, 0], ["Pd", "2d", 0.5, 0, 0.5], ["O", "4e", 0.1488, 0.1225, 0.2888], ["O", "4e", 0.2108, 0.657, 0.0236], ["O", "4e", 0.4576, 0.2397, 0.1198]], "relaxed_in": "r²SCAN", "starting_structure": "a guess, made by putting other elements into a known structure and scaling its cell"}, "ground_state": {"method": "r²SCAN", "program": "dft", "energy_above_hull_meV_per_atom": 120, "magnetic_order": "none"}, "notes_on_the_results": {"notes": ["The remaining notes are on the crystal's structure and ground state.", "The crystal's relaxation moved far from the starting structure."]}, "run_times": {"this_property": ["r²SCAN relaxation in a fixed cell for the elastic constants, 9 runs (20 atoms, 72 k-points): from 9 s (1 step) to 51 s (5 steps) on 16 vCPUs, summing to 3.2 min."]}}